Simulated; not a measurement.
{"property": "nucleation of a metal on a surface: a small cluster, flat against heaped", "metal": "Re", "atoms": 3, "substrate": "monolayer WSe₂", "series": ["Re clusters on monolayer WSe₂, by the number of atoms", "Clusters of 3 atoms on monolayer WSe₂, by the metal", "Clusters of 3 Re atoms, by the substrate"], "slab": "It's one free-standing layer. Its cell has 48 atoms.", "method": "Plane-wave PAW DFT, with a dipole correction, a 2×2 k-mesh and 0.03 eV of Gaussian smearing, from which the energies are extrapolated to none. r²SCAN+rVV10 (cutoff 450 eV) chose the structures. PBEsol (420 eV) and rev-vdW-DF2 (420 eV) relaxed those again wherever they give a value, with no wider search. Each of these has its own lattice constant. In the DFT code each final energy had a search for lower electronic states with collinear spins, which doesn't try every magnetic order. There is no spin–orbit, zero-point or thermal term, and no vibrations were calculated. The free atom is in each method's lowest state, which needn't be the real atom's.", "search": "The learned potentials PET-MAD-S v1.6.0 and PET-OMat-S v1.0.0 (with D3) and a third one relaxed 370 random, grown and altered starts, and any that split or came within 4.3 Å of its periodic image was dropped. r²SCAN+rVV10 at 450 eV on a 1×1 k-mesh shifted off Γ began to relax 16 of their low structures, and went on with 8, of which 4 had the full settings. A potential also chose some of the relaxations' steps, but every structure here ends on DFT's own forces (at most 0.06 eV/Å, or 0.08 in the other relaxed methods).", "definitions": "A cluster is heaped if an atom sits on top of others, or stands over 1.2 Å above one and clearly further from the slab, so an upright one counts. Any other is called flat, and can be tilted, puckered or even three-dimensional. Either may be a saddle. One under which a bond of the slab has parted counts apart, as reacted. Reactions, alloying and defects weren't searched for. But for their difference, the energies are of the lower of flat and heaped, and a positive binding is a gain.", "known_errors": "This method missed our own marks against measurements. In r²SCAN+rVV10, dimers' binding on metals had a median error of 47% (0.09 eV; always guessing the measured median gives 34%), too strong in 6 of 14, with the right sign in 10 of 11 changes over 0.1 eV. Lone atoms' binding, nearly all on metals, had a median error of 26% (0.53 eV; always guessing the measured median gives 15%), too strong in 21 of 26, with the right sign in 48 of 62 changes over 0.1 eV. Whether the flat cluster of six is the lower gave the observed wetting in 50 of 59 pairs, and wrongly said 'wets' in 9 and 'does not wet' in 0, while guessing that metals alone are wetted gets 50. No nitride, silica or passivated face was among these. A search of twice the effort from another seed, on 25 random pairs of this sort, ended over 0.1 eV lower for 8 of 129 structures and as much higher for 1 (by at most 1.2 eV, or 11% of that one's binding against free atoms). It found 6 forms that the first hadn't, and missed 3. With a denser mesh (and a metal one layer thicker) or a wider sheet, the binding per atom of 12 clusters of four against free atoms moved by at most 0.09 eV (2%). Heaped less flat moved by at most 0.11 eV (10% of its mean size), but for one case whose new search missed the lowest heap, by 2.0 eV.", "doubts": ["Some of these results are doubtful; see the notes after them."], "energies_eV": {"heaped less flat, for the whole cluster (positive if flat is lower)": {"r²SCAN+rVV10": -0.73, "PBEsol": -1.21, "rev-vdW-DF2": -1.12}, "binding per atom, against lone adatoms": {"r²SCAN+rVV10": 2.48, "PBEsol": 2.66, "rev-vdW-DF2": 2.74}, "binding of the last atom, against a lone adatom": {"r²SCAN+rVV10": 3.78, "PBEsol": 4.13, "rev-vdW-DF2": 4.12}, "energy per atom over the bulk metal": {"r²SCAN+rVV10": 4.68, "PBEsol": 4.61, "rev-vdW-DF2": 4.4}, "binding per atom, against free atoms": {"r²SCAN+rVV10": 3.28, "PBEsol": 4.18, "rev-vdW-DF2": 3.68}}, "agreement_on_the_sign": {"heaped less flat, for the whole cluster (positive if flat is lower)": "all 3 methods agree", "binding per atom, against lone adatoms": "all 3 methods agree"}, "changes_of_form": ["Of the flat structures that r²SCAN+rVV10 followed, 4 became heaped. So the one that is given may be barely stable, or a saddle."], "reacted_over_the_lowest_intact_in_r²SCAN+rVV10_eV": -3.11, "structures_in_r²SCAN+rVV10": {"surface_cell_ang": [[13.2, 0.0], [6.6, 11.43]], "flat": {"shape": "planar", "raised_atoms": 0, "distances_between_neighbours_ang": [2.27, 2.28, 2.33], "each_atom's_nearest_in_the_slab_ang": ["Se 2.49", "Se 2.51", "Se 2.49"], "heights_over_the_clean_slab's_highest_atom_but_H_ang": [2.43, 2.41, 2.43], "largest_move_of_a_slab_atom_but_H_ang": 0.04, "bader_charge_e": 0.43, "atoms'_Hirshfeld_moments_muB": [1.6, 1.1, 1.6], "moment_of_the_cell_muB": 5.0, "highest_filled_and_lowest_empty_level_on_the_mesh_from_the_vacuum_eV": [-4.32, -4.12], "binding_within_the_cluster_lifted_off_and_frozen_eV": 6.63, "binding_of_that_frozen_cluster_to_the_slab_eV": 2.49, "distance_to_its_periodic_image_ang": 10.9, "atoms_from_its_middle_ang": ["Re 0.03 -1.33 0.01", "Re 1.12 0.66 -0.01", "Re -1.15 0.67 0.01"], "nearest_slab_atoms_ang": ["Se -1.65 0.99 -2.42", "Se 0.04 -1.92 -2.42", "Se 1.70 0.98 -2.43"]}, "heaped": {"shape": "planar", "raised_atoms": 1, "distances_between_neighbours_ang": [2.16, 2.29, 2.48], "each_atom's_nearest_in_the_slab_ang": ["Se 2.41, Se 2.46, Se 2.46", "Se 4.09", "Se 2.70"], "heights_over_the_clean_slab's_highest_atom_but_H_ang": [1.45, 3.74, 2.75], "largest_move_of_a_slab_atom_but_H_ang": 0.17, "bader_charge_e": 0.48, "atoms'_Hirshfeld_moments_muB": [0.0, 0.9, 0.0], "moment_of_the_cell_muB": 1.0, "highest_filled_and_lowest_empty_level_on_the_mesh_from_the_vacuum_eV": [-4.14, -3.41], "binding_within_the_cluster_lifted_off_and_frozen_eV": 6.66, "binding_of_that_frozen_cluster_to_the_slab_eV": 3.18, "distance_to_its_periodic_image_ang": 11.5, "atoms_from_its_middle_ang": ["Re -0.65 -0.41 -1.19", "Re -0.50 -0.30 1.09", "Re 1.15 0.71 0.10"], "nearest_slab_atoms_ang": ["Se 1.04 0.58 -2.59", "Se -2.47 0.52 -2.56", "Se -0.76 -2.46 -2.55", "W -0.77 -0.48 -4.26"]}, "reacted": {"shape": "planar", "distances_between_neighbours_ang": [2.21, 2.64, 2.64], "each_atom's_nearest_in_the_slab_ang": ["Se 2.36, Se 2.56, W 2.66, Se 2.70", "W 2.48, W 2.48, Se 2.49, Se 2.53, Se 2.53, W 2.70", "Se 2.36, Se 2.56, W 2.66, Se 2.71"], "heights_over_the_clean_slab's_highest_atom_but_H_ang": [0.85, -0.26, 0.86], "slab_bonds_parted": {"Se–W": 3}, "largest_move_of_a_slab_atom_but_H_ang": 2.35, "bader_charge_e": 0.84, "atoms'_Hirshfeld_moments_muB": [0.2, -0.1, 0.2], "moment_of_the_cell_muB": 1.0, "highest_filled_and_lowest_empty_level_on_the_mesh_from_the_vacuum_eV": [-4.27, -3.97], "distance_to_its_periodic_image_ang": 10.9, "atoms_from_its_middle_ang": ["Re -1.11 0.71 0.37", "Re 0.00 -1.41 -0.74", "Re 1.10 0.71 0.37"], "nearest_slab_atoms_ang": ["Se -1.98 2.83 -0.17", "Se 1.98 2.83 -0.17", "W 1.89 -1.37 -2.35", "W -1.89 -1.36 -2.35", "Se 0.00 -1.15 1.74", "Se -1.69 -3.28 -0.51", "Se 1.70 -3.28 -0.51", "W 0.00 0.96 -2.04", "Se -3.43 -0.37 -0.49", "Se 3.43 -0.38 -0.50", "W 0.01 -4.20 -2.20", "Se 0.00 -0.55 -3.96"]}}, "lone_adatom": {"binding_against_the_free_atom_eV": {"r²SCAN+rVV10": 0.8, "PBEsol": 1.51, "rev-vdW-DF2": 0.94}, "in_r²SCAN+rVV10": {"each_atom's_nearest_in_the_slab_ang": ["Se 2.34, Se 2.35, Se 2.40, W 2.68"], "heights_over_the_clean_slab's_highest_atom_but_H_ang": [1.1], "largest_move_of_a_slab_atom_but_H_ang": 0.41, "bader_charge_e": 0.35, "atoms'_Hirshfeld_moments_muB": [2.1], "moment_of_the_cell_muB": 3.0, "highest_filled_and_lowest_empty_level_on_the_mesh_from_the_vacuum_eV": [-4.64, -3.86]}}, "free_atom's_unpaired_electrons": {"r²SCAN+rVV10": 5.0, "PBEsol": 5.0, "rev-vdW-DF2": 5.0, "HSE06+D3(BJ)": 5.0}, "bulk_metal_cohesive_energy_eV": {"r²SCAN+rVV10": 7.96, "PBEsol": 8.79, "rev-vdW-DF2": 8.08}, "clean_slab_in_r²SCAN+rVV10": {"band_edges_from_the_vacuum_on_a_3x3_mesh_through_Gamma_eV": [-5.35, -3.64]}, "other_runs": "Those of the lone adatom, the clean slab and the other references are in this pair's record of two atoms, and each smaller cluster's in its own.", "notes_on_the_results": {"doubts": ["With 1, 2 and 3 Re a reacted structure lies lower in r²SCAN+rVV10, so the intact ones that the energies use are only metastable."]}, "run_times": ["relaxations with a learned potential, and not DFT, 4 runs (51 atoms): 1 to 17 s each on one shared H100.", "search for a cluster's structures on the learned potential PET-MAD-S v1.6.0 (51 atoms): 230 s on 8 vCPUs (AMD EPYC).", "search for a cluster's structures on the learned potential PET-OMat-S v1.0.0 (51 atoms): 121 s on 8 vCPUs (Intel Xeon).", "r²SCAN+rVV10 points of a first look at a cluster, in the DFT code, 6 runs (51 atoms): 263 to 840 s each on 8 vCPUs (AMD EPYC, AMD EPYC 9755, Intel Xeon).", "r²SCAN+rVV10 points of a first look at a cluster (first steps chosen on PET-MAD-S v1.6.0, corrected to them), in the DFT code, 3 runs (51 atoms): 339 to 434 s each on 8 vCPUs (AMD EPYC 9755, Intel Xeon).", "r²SCAN+rVV10 points of a first look at a cluster (first steps chosen on PET-OMat-S v1.0.0, corrected to them), in the DFT code, 7 runs (51 atoms): 292 to 586 s each on 8 vCPUs (AMD EPYC, AMD EPYC 9755, Intel Xeon).", "r²SCAN+rVV10 points that relax a cluster (first steps chosen on PET-MAD-S v1.6.0, corrected to them), in the DFT code, 2 runs (51 atoms): 80 to 1,319 s each on 8 vCPUs (AMD EPYC).", "r²SCAN+rVV10 points that relax a cluster (first steps chosen on PET-OMat-S v1.0.0, corrected to them), in the DFT code, 4 runs (51 atoms): 176 to 3,119 s each on 8 vCPUs (AMD EPYC, Intel Xeon).", "r²SCAN+rVV10 points that relax a cluster, in the DFT code, 2 runs (51 atoms): 135 to 243 s each on 8 vCPUs (AMD EPYC, Intel Xeon).", "r²SCAN+rVV10 points that relax a cluster, with the search for lower states (first steps chosen on PET-MAD-S v1.6.0, corrected to them), in the DFT code (51 atoms): 857 s on 16 vCPUs (Intel Xeon).", "r²SCAN+rVV10 points that relax a cluster, with the search for lower states, in the DFT code, 2 runs (51 atoms): 437 to 656 s each on 16 vCPUs (AMD EPYC).", "r²SCAN+rVV10 points that relax a cluster, with the search for lower states (first steps chosen on PET-OMat-S v1.0.0, corrected to them), in the DFT code (51 atoms): 548 s on 16 vCPUs (AMD EPYC).", "PBEsol points that relax a cluster, with the search for lower states (first steps chosen on PET-MAD-S v1.6.0, corrected to them), in the DFT code (51 atoms): 326 s on 16 vCPUs (Intel Xeon).", "rev-vdW-DF2 points that relax a cluster, with the search for lower states (first steps chosen on PET-MAD-S v1.6.0, corrected to them), in the DFT code (51 atoms): 329 s on 16 vCPUs (AMD EPYC).", "r²SCAN+rVV10 single points of a cluster lifted off its slab, with the search for lower states, in the DFT code, 2 runs (3 atoms): 143 to 158 s each on 8 vCPUs (AMD EPYC, AMD EPYC 9755).", "PBEsol points that relax a cluster, with the search for lower states, in the DFT code (51 atoms): 526 s on 16 vCPUs (Intel Xeon).", "rev-vdW-DF2 points that relax a cluster, with the search for lower states, in the DFT code (51 atoms): 487 s on 16 vCPUs (Intel Xeon)."]}